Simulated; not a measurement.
{"material": "P-3m1 La₂O₂Se(01-11) on R-3m MgCN₂(01-12)", "family": "junctions of semiconductors and insulators", "design": {"substrate": "MgCN2", "film": "La2O2Se", "fit": 1}, "method": "One abrupt interface between two stoichiometric slabs in vacuum, at 0 K, with the film strained to the substrate. Indices are on the axes of each space group's standard setting. Each crystal was relaxed beforehand in r²SCAN+rVV10 in VASP. The learned potential PET-MAD ranked its faces and endings, and with D3 chose the arrangement, and but for magnetic metals and some other magnets set the film's thinning and inner displacements and each slab's far face, which DFT holds as they are. r²SCAN+rVV10 in our DFT code (PAW, 480 eV, dipole correction) relaxed up to 6 Å on each side of the interface, and the same atoms of each slab alone, for up to three pairs of endings. The values are those of the pair with the highest work of separation less the cost of its two cuts, which is the potential's less what the bare slabs gain in DFT. Band edges are those of the unstrained bulk crystals in HSE06, plus any spin–orbit shift from r²SCAN in VASP, lined up by the atoms' potentials in each slab's middle, and followed to the interface along any field there.", "check_against_measurements": {"summary": "The valence offsets were compared with published measurements on 103 pairs, whatever face was measured, and the conduction offsets on 40, many of them derived from measured gaps. They were 0.91 and 0.93 eV off (root mean square). Half of the valence offsets were within 0.38 eV, but 19 missed by over 1 eV, and the worst by 3.9 eV. Sorted afterwards, those with a face that is said to be made neutral by a partly filled plane, or with a warning of a field, did no better than predicting no change, and those with a gap of over 6 eV were about 1.2 eV off. The work and the dipole are unchecked. About a fifth of the library was added after this comparison: most of its magnets, ordered alloys and semimetals, every crystal of over 24 atoms, and those with Pr, Nd or a noble gas.", "properties": {"valence offset": {"bar": "missed, with a mean error in a change of 0.92 eV, against a bar of 0.35 and 1.76 for predicting no change", "least_change_taken_as_resolved": "0.95 eV"}, "conduction offset": {"bar": "missed, with a mean error in a change of 0.70 eV, against a bar of 0.35 and 1.42 for predicting no change", "least_change_taken_as_resolved": "0.95 eV"}}}, "known_limit": "Our DFT code often warns that a k-mesh, which is shifted off Γ, lacks the crystal's symmetry. For 107 bulk crystals with that warning, the HSE06 gaps were within 0.1 eV of VASP's. Its effect on the slabs is untested.", "warnings": ["Nothing tests how far the two crystals would react in time, or whether this interface could be grown. Other faces, endings or oxygen contents can give very different values."], "substrate": {"formula": "MgCN2", "space_group": "R-3m", "lattice_lengths_A": [3.243, 3.243, 14.116], "face": "(01-12)", "cells_in_the_ending": 1, "outer_planes_before_relaxing": "N, MgC at 0.5 Å, N at 0.9 Å, N at 2.6 Å", "on_the_relaxed_bare_face": "each element's outermost atom lies at a depth of 0.0 Å for N, 0.3 Å for C and 0.5 Å for Mg", "hse06_gap_eV": 5.03, "r2scan_rvv10_gap_without_spin_orbit_coupling_eV": 4.21, "spin_orbit_coupling_included": false, "bare_ionisation_energy_eV": 6.16, "bare_electron_affinity_eV": 1.13}, "film": {"formula": "La2O2Se", "space_group": "P-3m1", "lattice_lengths_A": [4.074, 4.074, 7.153], "face": "(01-11)", "cells_in_the_ending": 1, "outer_planes_before_relaxing": "O, La₂Se at 0.9 Å, O at 1.8 Å", "on_the_relaxed_bare_face": "each element's outermost atom lies at a depth of 0.0 Å for O, 0.5 Å for Se and 0.5 Å for La", "note": "The lattice lengths are the unstrained crystal's, and the bare levels the strained film's.", "hse06_gap_eV": 3.26, "r2scan_rvv10_gap_without_spin_orbit_coupling_eV": 2.71, "spin_orbit_coupling_included": true, "bare_ionisation_energy_eV": 5.08, "bare_electron_affinity_eV": 1.82}, "fit": "2 cells of La₂O₂Se(01-11) on 4 of MgCN₂(01-12), with [11-2-3] along [4-1-3-1], in 65.7 Å² and 172 atoms; the film is strained by +1.1% and −0.1% in the plane and −0.2% along its normal", "values": {"valence_offset_eV": 0.94, "conduction_offset_eV": -0.83, "work_of_separation_J_per_m2": 0.61, "shortest_distance_across_A": 2.04, "interface_dipole_eV": -0.14, "alignment": "straddling (type I), with the lower conduction edge in La₂O₂Se and the higher valence edge in La₂O₂Se"}, "standard_errors": {}, "definitions": {"valence_offset_eV": "The film's valence edge less the substrate's.", "conduction_offset_eV": "The film's conduction edge less the substrate's.", "work_of_separation_J_per_m2": "The energy to part the interface into two relaxed slabs, with the film still strained.", "shortest_distance_across_A": "The shortest distance between an atom of the substrate and one of the film.", "interface_dipole_eV": "How far joining raises the film's levels against the substrate's, from where a common vacuum level puts them."}, "search": ["the learned potential PET-MAD, with D3's dispersion, relaxed 32 placings, and has a work of separation of 0.65 J/m² for this one", "MgCN₂ ends, before relaxing and in one cell of its face, in N, MgC at 0.5 Å, N at 0.9 Å, N at 2.6 Å", "La₂O₂Se ends, before relaxing and in one cell of its face, in O, La₂Se at 0.9 Å, O at 1.8 Å"], "other_endings": [], "bonding": "shortest distance across 2.04 Å (O–Mg, the film's atom first); contacts within 1.17 times their covalent radii and 0.7 Å of both atoms' shortest: O–Mg 1.5 per nm² at 2.04 Å, La–N 3.0 per nm² at 2.81–2.84 Å, La–C 1.5 per nm² at 3.18 Å, La–Mg 1.5 per nm² at 3.55 Å", "structure": {"cell_A": [[6.486, 5.064, 0.0], [-6.486, 5.064, 0.0], [0.0, 0.0, 50.4]], "symbols": "N Mg C N N Mg C N N Mg C N N Mg C N N Mg C N N Mg C N N Mg C N N Mg C N N Mg C N N Mg C N N Mg C N N Mg C N N Mg C N N Mg C N N Mg C N N Mg C N N Mg C N N Mg C N N Mg C N N Mg C N N Mg C N N Mg C N N Mg C N N Mg C N N Mg C N N Mg C N N Mg C N N Mg C N O La Se La O O La Se La O O La Se La O O La Se La O O La Se La O O La Se La O O La Se La O O La Se La O O La Se La O O La Se La O O La Se La O O La Se La O", "substrate_atoms": 112, "positions_from_the_learned_potential_A": [[-1.62, 7.54, 7.44], [-0.0, 8.85, 7.88], [-1.62, 6.38, 7.77], [-1.62, 5.2, 8.13], [-0.0, 8.62, 10.01], [4.86, 4.95, 10.38], [-3.24, 7.47, 10.43], [-3.24, 6.33, 10.84], [4.86, 4.58, 12.56], [-3.24, 5.98, 13.01], [-1.62, 8.51, 13.01], [-1.62, 7.37, 13.46], [-0.0, 5.62, 15.17], [-1.62, 7.01, 15.62], [-0.0, 9.55, 15.62], [3.24, 3.34, 16.07], [-1.62, 6.66, 17.78], [3.24, 2.99, 18.23], [-1.62, 5.52, 18.23], [4.86, 4.38, 18.68], [0.02, 7.73, 20.44], [4.86, 4.02, 20.84], [-3.23, 6.54, 20.89], [-3.23, 5.41, 21.36], [-1.64, 8.81, 23.11], [-3.24, 5.17, 23.66], [-1.58, 7.63, 23.45], [-1.52, 6.46, 23.74], [1.62, 2.48, 7.44], [3.24, 3.78, 7.88], [1.62, 1.31, 7.77], [-4.86, 5.2, 8.13], [3.24, 3.56, 10.01], [1.62, 4.95, 10.38], [-0.0, 2.41, 10.43], [-0.0, 1.26, 10.84], [1.62, 4.58, 12.56], [-0.0, 0.91, 13.01], [1.62, 3.44, 13.01], [1.62, 2.3, 13.46], [-3.24, 5.62, 15.17], [1.62, 1.95, 15.62], [3.24, 4.48, 15.62], [0.0, 3.34, 16.07], [1.62, 1.59, 17.78], [0.0, 2.99, 18.23], [-4.86, 5.52, 18.23], [1.62, 4.38, 18.68], [3.25, 2.61, 20.43], [1.65, 4.03, 20.79], [-0.02, 1.51, 20.84], [-0.02, 0.37, 21.26], [1.62, 3.78, 22.99], [-0.04, 0.11, 23.34], [1.57, 2.63, 23.42], [1.54, 1.51, 23.88], [1.62, 7.54, 7.44], [-3.24, 3.78, 7.88], [1.62, 6.38, 7.77], [1.62, 5.2, 8.13], [-3.24, 3.56, 10.01], [-4.87, 4.95, 10.38], [-0.0, 7.47, 10.43], [-0.0, 6.33, 10.84], [-4.86, 4.58, 12.56], [-0.0, 5.98, 13.01], [1.62, 8.51, 13.01], [1.62, 7.37, 13.46], [3.24, 5.62, 15.17], [1.62, 7.01, 15.62], [-3.24, 4.48, 15.62], [0.0, 8.41, 16.07], [1.62, 6.66, 17.78], [0.0, 8.05, 18.23], [1.62, 5.52, 18.23], [-4.86, 4.38, 18.68], [-3.25, 2.66, 20.46], [-4.85, 4.08, 20.86], [-0.0, 6.57, 20.79], [-0.03, 5.4, 21.13], [-4.9, 3.86, 23.24], [0.04, 5.19, 23.19], [1.6, 7.7, 23.39], [1.62, 6.51, 23.54], [-1.62, 2.48, 7.44], [-0.0, 3.78, 7.88], [-1.62, 1.31, 7.77], [4.86, 5.2, 8.13], [-0.0, 3.56, 10.01], [-1.62, 4.95, 10.38], [3.24, 7.47, 10.43], [3.24, 6.33, 10.84], [-1.62, 4.58, 12.56], [3.24, 5.98, 13.01], [-1.62, 3.44, 13.01], [-1.62, 2.3, 13.46], [-0.0, 0.56, 15.17], [-1.62, 1.95, 15.62], [-0.0, 4.48, 15.62], [-3.24, 3.34, 16.07], [-1.62, 1.59, 17.78], [-3.24, 2.99, 18.23], [4.86, 5.52, 18.23], [-1.62, 4.38, 18.68], [-0.02, 2.65, 20.41], [-1.65, 4.04, 20.82], [3.26, 6.57, 20.86], [3.28, 5.42, 21.25], [-1.54, 3.69, 23.32], [3.22, 5.16, 23.42], [-1.58, 2.53, 23.71], [-1.64, 1.36, 24.1], [-2.43, 2.92, 42.96], [1.79, 8.42, 42.45], [-1.34, 7.73, 42.49], [-1.14, 4.59, 42.07], [-3.38, 5.05, 41.31], [1.47, 8.0, 40.11], [2.43, 5.88, 39.37], [-0.63, 5.27, 39.17], [-3.7, 4.63, 39.01], [-2.74, 2.52, 38.3], [2.16, 5.49, 36.96], [-0.12, 5.9, 36.19], [-3.2, 5.29, 36.05], [3.46, 7.21, 35.91], [1.18, 7.61, 35.14], [-0.42, 5.52, 33.81], [-2.7, 5.93, 33.03], [-2.53, 2.78, 32.89], [0.89, 7.23, 32.75], [-1.4, 7.64, 31.98], [-2.98, 5.57, 30.69], [-2.03, 3.47, 29.93], [1.4, 7.88, 29.76], [-1.66, 7.3, 29.59], [-0.71, 5.18, 28.86], [-2.41, 3.1, 27.64], [1.89, 8.5, 26.78], [-1.15, 8.03, 26.62], [-1.04, 4.81, 26.52], [-3.28, 5.05, 25.73], [-5.68, 5.46, 42.96], [5.03, 5.89, 42.45], [1.91, 5.2, 42.49], [2.1, 2.06, 42.07], [-0.14, 2.52, 41.31], [4.71, 5.46, 40.11], [-0.81, 8.41, 39.37], [2.62, 2.73, 39.17], [-0.46, 2.1, 39.01], [-5.98, 5.05, 38.3], [-1.09, 8.02, 36.96], [3.12, 3.37, 36.19], [0.04, 2.76, 36.05], [0.22, 9.74, 35.91], [4.42, 5.08, 35.14], [2.83, 2.99, 33.81], [0.55, 3.4, 33.03], [-5.77, 5.32, 32.89], [4.13, 4.7, 32.75], [1.85, 5.11, 31.98], [0.27, 3.04, 30.67], [-5.24, 5.97, 29.91], [4.64, 5.38, 29.78], [1.58, 4.72, 29.56], [2.55, 2.6, 28.88], [-5.48, 5.52, 27.59], [-1.33, 1.05, 26.85], [2.14, 5.35, 26.5], [2.23, 2.18, 26.47], [0.03, 2.79, 26.31]], "relaxed_positions_A": [[-1.62, 7.54, 7.44], [-0.0, 8.85, 7.88], [-1.62, 6.38, 7.77], [-1.62, 5.2, 8.13], [-0.0, 8.62, 10.01], [4.86, 4.95, 10.38], [-3.24, 7.47, 10.43], [-3.24, 6.33, 10.84], [4.86, 4.58, 12.56], [-3.24, 5.98, 13.01], [-1.62, 8.51, 13.01], [-1.62, 7.37, 13.46], [0.0, 5.62, 15.17], [-1.62, 7.01, 15.62], [0.0, 9.55, 15.62], [3.24, 3.34, 16.07], [-1.62, 6.66, 17.78], [3.24, 2.99, 18.23], [-1.62, 5.52, 18.23], [4.86, 4.38, 18.68], [0.02, 7.74, 20.43], [4.85, 4.02, 20.86], [-3.23, 6.55, 20.87], [-3.23, 5.42, 21.34], [-1.65, 8.83, 23.08], [-3.25, 5.18, 23.68], [-1.58, 7.65, 23.42], [-1.53, 6.47, 23.71], [1.62, 2.48, 7.44], [3.24, 3.78, 7.88], [1.62, 1.31, 7.77], [-4.86, 5.2, 8.13], [3.24, 3.56, 10.01], [1.62, 4.95, 10.38], [-0.0, 2.41, 10.43], [-0.0, 1.26, 10.84], [1.62, 4.58, 12.56], [0.0, 0.91, 13.01], [1.62, 3.44, 13.01], [1.62, 2.3, 13.46], [-3.24, 5.62, 15.17], [1.62, 1.95, 15.62], [3.24, 4.48, 15.62], [0.0, 3.34, 16.07], [1.62, 1.59, 17.78], [0.0, 2.99, 18.23], [-4.86, 5.52, 18.23], [1.62, 4.38, 18.68], [3.25, 2.62, 20.41], [1.65, 4.03, 20.81], [-0.02, 1.52, 20.82], [-0.02, 0.38, 21.25], [1.61, 3.79, 22.99], [-0.04, 0.13, 23.34], [1.57, 2.64, 23.41], [1.55, 1.51, 23.86], [1.62, 7.54, 7.44], [-3.24, 3.78, 7.88], [1.62, 6.38, 7.77], [1.62, 5.2, 8.13], [-3.24, 3.56, 10.01], [-4.87, 4.95, 10.38], [-0.0, 7.47, 10.43], [-0.0, 6.33, 10.84], [-4.86, 4.58, 12.56], [0.0, 5.98, 13.01], [1.62, 8.51, 13.01], [1.62, 7.37, 13.46], [3.24, 5.62, 15.17], [1.62, 7.01, 15.62], [-3.24, 4.48, 15.62], [0.0, 8.41, 16.07], [1.62, 6.66, 17.78], [0.0, 8.05, 18.23], [1.62, 5.52, 18.23], [-4.86, 4.38, 18.68], [-3.26, 2.67, 20.44], [-4.85, 4.08, 20.89], [-0.0, 6.57, 20.78], [-0.03, 5.4, 21.12], [-4.9, 3.89, 23.19], [0.04, 5.2, 23.19], [1.59, 7.73, 23.35], [1.62, 6.53, 23.49], [-1.62, 2.48, 7.44], [-0.0, 3.78, 7.88], [-1.62, 1.31, 7.77], [4.86, 5.2, 8.13], [-0.0, 3.56, 10.01], [-1.62, 4.95, 10.38], [3.24, 7.47, 10.43], [3.24, 6.33, 10.84], [-1.62, 4.58, 12.56], [3.24, 5.98, 13.01], [-1.62, 3.44, 13.01], [-1.62, 2.3, 13.46], [0.0, 0.56, 15.17], [-1.62, 1.95, 15.62], [0.0, 4.48, 15.62], [-3.24, 3.34, 16.07], [-1.62, 1.59, 17.78], [-3.24, 2.99, 18.23], [4.86, 5.52, 18.23], [-1.62, 4.38, 18.68], [-0.01, 2.66, 20.4], [-1.65, 4.04, 20.85], [3.25, 6.58, 20.84], [3.28, 5.42, 21.24], [-1.54, 3.7, 23.24], [3.21, 5.17, 23.46], [-1.59, 2.54, 23.66], [-1.64, 1.38, 24.06], [-2.41, 2.96, 43.0], [1.81, 8.46, 42.49], [-1.31, 7.77, 42.53], [-1.12, 4.63, 42.11], [-3.36, 5.09, 41.35], [1.5, 8.03, 40.16], [2.46, 5.92, 39.41], [-0.6, 5.3, 39.21], [-3.68, 4.67, 39.05], [-2.71, 2.56, 38.34], [2.18, 5.53, 37.01], [-0.1, 5.94, 36.23], [-3.17, 5.33, 36.09], [3.49, 7.24, 35.95], [1.2, 7.65, 35.18], [-0.39, 5.56, 33.85], [-2.67, 5.97, 33.07], [-2.5, 2.82, 32.93], [0.91, 7.27, 32.79], [-1.37, 7.68, 32.02], [-2.97, 5.59, 30.7], [-2.02, 3.48, 29.96], [1.41, 7.9, 29.78], [-1.65, 7.32, 29.62], [-0.7, 5.19, 28.87], [-2.4, 3.1, 27.64], [1.89, 8.52, 26.81], [-1.14, 8.03, 26.62], [-1.03, 4.8, 26.55], [-3.27, 5.05, 25.72], [-5.65, 5.49, 43.0], [5.06, 5.93, 42.49], [1.93, 5.23, 42.53], [2.13, 2.09, 42.11], [-0.12, 2.56, 41.35], [4.74, 5.5, 40.16], [-0.78, 8.45, 39.41], [2.64, 2.77, 39.21], [-0.43, 2.14, 39.05], [-5.95, 5.09, 38.34], [-1.06, 8.06, 37.01], [3.15, 3.41, 36.23], [0.07, 2.79, 36.09], [0.24, 9.78, 35.95], [4.45, 5.12, 35.18], [2.85, 3.03, 33.85], [0.57, 3.43, 33.07], [-5.75, 5.35, 32.93], [4.15, 4.74, 32.79], [1.87, 5.15, 32.02], [0.28, 3.06, 30.69], [-5.24, 5.99, 29.94], [4.65, 5.4, 29.79], [1.59, 4.74, 29.6], [2.56, 2.63, 28.88], [-5.49, 5.53, 27.58], [-1.33, 1.04, 26.87], [2.15, 5.36, 26.45], [2.23, 2.2, 26.49], [0.02, 2.79, 26.26]], "largest_force_eV_per_A": 0.155}, "run_times": ["structure search with the learned potential PET-MAD and D3 (172 atoms): 472 s on 16 vCPUs (Intel Xeon).", "r²SCAN+rVV10 potentials and edges of a bulk crystal in our DFT code, 2 runs (4 to 5 atoms): 4 to 5 s each on 16 vCPUs (AMD EPYC).", "HSE06 band edges of a bulk crystal in our DFT code, 2 runs (4 to 5 atoms): 6 to 7 s each on 16 vCPUs (AMD EPYC).", "r²SCAN+rVV10 relaxation of a slab in our DFT code, 3 runs (60 to 172 atoms): 65 to 412 s each on 16 vCPUs (Intel Xeon).", "r²SCAN+rVV10 single point of a slab in our DFT code, 3 runs (60 to 172 atoms): 105 to 278 s each on 16 vCPUs (Intel Xeon)."]}